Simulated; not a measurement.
{"material": "amorphous Si₄₆Al₃₈Sc₁₆ oxynitride with 23% N", "family": "silicate, aluminate and oxynitride glasses", "design": {"Al": 38, "Mg": 0, "Sr": 0, "La": 0, "Y": 0, "Sc": 16, "Ta": 0, "Ti": 0, "nitrogen": 23}, "nominal_atomic_percent": {"Si": 18.03, "Al": 14.89, "Sc": 6.27, "O": 46.82, "N": 13.99}, "method": "One small cell of this glass, which a learned potential quenched from the melt. r²SCAN in the DFT code relaxed the atoms without spin, in a cell whose volume the potential had set, and HSE06 was run on the result. A gap lies between a cell's highest filled and lowest empty levels at Γ, so tail and defect states count. The formation energy is from the elements' crystals and O₂ and N₂ molecules, with no correction. The quench is many orders of magnitude faster than any real melt's, and the glass has no hydrogen or pores, so a deposited film may be denser or lighter. This composition may crystallise, unmix or lose nitrogen when it is really melted.", "check_against_measurements": "None of these values has been checked against measurements.", "atoms_in_the_cell": {"Al": 12, "N": 11, "O": 37, "Sc": 5, "Si": 14}, "shows_crystalline_order": false, "formation_energy_ev_per_atom": -2.605, "r2scan_gap_ev": 3.014, "hse06_gap_ev": 4.259, "relaxation": {"converged": true, "steps": 12, "energy_change_ev": -0.168, "largest_force_left_ev_per_angstrom": 0.029}, "structure_from_the_learned_potential": {"cubic_cell_side_angstrom": 9.89, "positions_angstrom": {"Al": [[2.87, 6.991, 9.13], [2.946, 8.814, 1.496], [4.386, 6.681, 3.163], [8.202, 3.601, 9.772], [8.714, 9.137, 5.403], [3.71, 9.153, 4.229], [4.081, 6.603, 6.381], [5.454, 8.863, 0.14], [8.406, 8.104, 9.834], [7.792, 0.873, 1.256], [8.873, 4.341, 6.771], [3.425, 1.511, 2.109]], "N": [[6.902, 0.74, 2.924], [7.111, 8.888, 1.12], [2.28, 8.588, 5.295], [2.653, 3.333, 8.356], [0.18, 3.46, 0.102], [1.823, 8.217, 0.157], [1.711, 1.046, 0.161], [3.932, 0.521, 5.689], [7.835, 5.66, 5.86], [5.152, 8.38, 3.316], [2.118, 5.468, 9.87]], "O": [[4.523, 7.459, 9.552], [6.839, 6.028, 3.174], [0.249, 3.534, 4.689], [4.797, 5.186, 2.151], [9.17, 6.775, 0.661], [4.143, 2.624, 0.911], [1.312, 5.891, 5.341], [2.811, 0.048, 2.891], [3.735, 3.345, 5.788], [1.669, 5.008, 2.824], [9.36, 5.917, 3.583], [7.34, 7.656, 8.426], [4.071, 6.199, 4.762], [2.916, 7.256, 2.311], [1.409, 1.458, 5.923], [2.535, 6.963, 7.305], [9.815, 8.023, 6.222], [9.37, 1.403, 1.723], [4.216, 0.051, 0.824], [7.49, 1.916, 9.696], [7.424, 9.634, 6.557], [6.763, 3.455, 3.063], [7.847, 8.13, 4.098], [2.136, 9.788, 7.836], [9.448, 9.368, 9.117], [7.12, 4.639, 0.795], [5.785, 9.782, 8.484], [9.222, 0.748, 4.696], [0.383, 4.824, 7.675], [5.078, 2.548, 7.846], [4.661, 5.192, 7.384], [1.935, 2.57, 2.166], [7.624, 4.097, 8.108], [6.132, 2.13, 5.313], [8.81, 2.534, 6.538], [4.538, 2.091, 3.543], [5.5, 7.617, 6.743]], "Sc": [[6.991, 1.828, 7.619], [0.995, 6.539, 1.44], [3.056, 4.264, 1.434], [3.58, 1.588, 9.164], [6.663, 5.839, 7.558]], "Si": [[9.886, 2.028, 5.384], [7.956, 6.366, 4.321], [0.757, 2.117, 1.054], [1.174, 9.567, 9.247], [2.35, 0.153, 6.215], [4.451, 2.016, 5.262], [6.671, 8.934, 2.881], [6.276, 2.059, 3.646], [0.741, 5.007, 4.123], [6.404, 4.787, 2.203], [6.46, 8.701, 7.468], [3.955, 3.691, 7.387], [1.4, 7.362, 6.035], [1.303, 4.265, 8.893]]}}, "structure_relaxed_by_dft": {"cubic_cell_side_angstrom": 9.89, "positions_angstrom": {"Al": [[2.905, 6.958, 9.138], [2.992, 8.766, 1.498], [4.419, 6.668, 3.189], [8.223, 3.619, 9.792], [8.728, 9.146, 5.386], [3.691, 9.184, 4.237], [4.082, 6.614, 6.381], [5.469, 8.853, 0.099], [8.44, 8.109, 9.812], [7.792, 0.863, 1.237], [8.859, 4.356, 6.8], [3.315, 1.472, 2.021]], "N": [[6.907, 0.736, 2.904], [7.118, 8.884, 1.097], [2.294, 8.596, 5.33], [2.623, 3.293, 8.281], [0.183, 3.425, 0.07], [1.861, 8.199, 0.156], [1.762, 1.038, 0.249], [3.885, 0.576, 5.661], [7.812, 5.658, 5.9], [5.147, 8.388, 3.337], [2.16, 5.412, 9.865]], "O": [[4.581, 7.43, 9.485], [6.808, 6.019, 3.232], [0.24, 3.539, 4.728], [4.821, 5.177, 2.154], [9.199, 6.784, 0.64], [4.07, 2.622, 0.88], [1.31, 5.907, 5.333], [2.792, 0.013, 2.868], [3.739, 3.396, 5.749], [1.639, 5.029, 2.829], [9.32, 5.885, 3.615], [7.374, 7.661, 8.393], [4.085, 6.164, 4.776], [2.967, 7.209, 2.304], [1.365, 1.46, 5.996], [2.533, 6.957, 7.309], [9.814, 8.03, 6.232], [9.354, 1.403, 1.716], [4.235, 0.008, 0.795], [7.473, 1.938, 9.692], [7.437, 9.644, 6.528], [6.778, 3.432, 3.037], [7.859, 8.113, 4.108], [2.179, 9.815, 7.878], [9.485, 9.398, 9.151], [7.17, 4.671, 0.835], [5.831, 9.79, 8.452], [9.216, 0.766, 4.69], [0.373, 4.841, 7.685], [5.085, 2.57, 7.823], [4.649, 5.201, 7.397], [1.887, 2.599, 2.201], [7.614, 4.117, 8.142], [6.097, 2.132, 5.271], [8.784, 2.544, 6.57], [4.515, 2.072, 3.491], [5.527, 7.62, 6.72]], "Sc": [[6.97, 1.85, 7.679], [1.023, 6.538, 1.399], [3.054, 4.272, 1.509], [3.553, 1.586, 9.124], [6.643, 5.85, 7.603]], "Si": [[9.864, 2.034, 5.419], [7.941, 6.363, 4.359], [0.744, 2.127, 1.069], [1.212, 9.569, 9.288], [2.338, 0.167, 6.248], [4.418, 2.058, 5.199], [6.646, 8.94, 2.862], [6.244, 2.05, 3.614], [0.721, 5.003, 4.131], [6.42, 4.791, 2.225], [6.496, 8.7, 7.438], [3.949, 3.695, 7.358], [1.397, 7.365, 6.038], [1.3, 4.244, 8.882]]}}, "run_times": ["a learned potential's quench at 7 K/ps in LAMMPS, 4 melts to a run, 4 runs (398 atoms): 4,153 to 4,615 s each on 4 vCPUs (AMD EPYC).", "a learned potential's quench of 6 small cells in LAMMPS (79 atoms): 284 s on 4 vCPUs (AMD EPYC).", "r²SCAN relaxation, 6 runs (79 to 82 atoms): 27 to 58 s each on 16 vCPUs (AMD EPYC).", "r²SCAN single point, 6 runs (79 to 82 atoms): 8 to 13 s each on 16 vCPUs (AMD EPYC, Intel Xeon).", "HSE06 single point, 6 runs (79 to 82 atoms): 11 to 23 s each on 16 vCPUs (AMD EPYC)."]}